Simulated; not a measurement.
{"material": "Pm-3m PdCu₃(100) on F-43m ZnSe(100)", "family": "metals on semiconductors and insulators", "design": {"substrate": "ZnSe", "film": "PdCu3", "fit": 1}, "method": "One abrupt interface between two stoichiometric slabs in vacuum, at 0 K, with the film strained to the substrate. Indices are on the axes of each space group's standard setting. Each crystal was relaxed beforehand in r²SCAN+rVV10 in VASP. The learned potential PET-MAD ranked its faces and endings, and with D3 chose the arrangement, and but for magnetic metals and some other magnets set the film's thinning and inner displacements and each slab's far face, which DFT holds as they are. r²SCAN+rVV10 in our DFT code (PAW, 480 eV, dipole correction) relaxed up to 6 Å on each side of the interface, and the same atoms of each slab alone, for up to three pairs of endings. The values are those of the pair with the highest work of separation less the cost of its two cuts, which is the potential's less what the bare slabs gain in DFT. Band edges are those of the unstrained bulk crystals in HSE06, plus any spin–orbit shift from r²SCAN in VASP, lined up by the atoms' potentials in each slab's middle, and followed to the interface along any field there.", "check_against_measurements": {"summary": "The barriers were compared with published measurements on 249 pairs, whatever face was measured and with a pair's two barriers related by its measured gap, and were 0.45 eV off for electrons and 0.53 for holes (root mean square), with the largest misses on wide gaps. Their differences between two substrates under one metal beat predicting none, though for electrons only narrowly without the gaps of over 5 eV, but those between two metals on one substrate didn't: they were 0.44 eV off against 0.38, though 70% of those measured at 0.2 eV or more had the right sign. The works were compared with those of 62 pairs, mostly from liquid drops on ceramics or glass and then raised by 28% (the median by which the solid metals' calculated surface energies exceed their liquids' measured surface tensions), and were 0.76 J/m² too high on average, most of all on nitrides, SiC and diamond, and their differences were worse than predicting none (1.04 against 0.54 J/m²). The dipole is unchecked. Where two metals' barriers were calculated to differ by 0.65 eV or more, the measured difference was typically a third of that, so a ranking of metals is the calculation's, and may not hold in real contacts. The 25 electron barriers that were calculated at 0.6 eV or less, with 1.5 eV or more for holes, were 0.5 eV too low on average. About a fifth of the library was added after this comparison: most of its magnets, ordered alloys and semimetals, every crystal of over 24 atoms, and those with Pr, Nd or a noble gas. Eleven electron barriers with those metals, seven of them Cr's, were then 0.77 eV off, or 0.43 without Cr on BN, which was 2.2 eV too low. Three more were stopped unfinished.", "properties": {"electron barrier": {"bar": "missed, with an error in a change of substrate of 0.63 eV, against a bar of 0.40 and 1.31 for predicting no change", "least_change_taken_as_resolved": "0.65 eV"}, "hole barrier": {"bar": "missed, with an error in a change of substrate of 0.80 eV, against a bar of 0.40 and 1.71 for predicting no change", "least_change_taken_as_resolved": "0.8 eV"}}, "failed": {"a barrier's change between two metals on one substrate": "an error of 0.44 eV, against a bar of 0.40 and 0.38 for predicting no change", "work of separation": "an error in a change of 1.04 J/m², against a bar of 0.45 and 0.54 for predicting no change"}}, "known_limit": "Against measurements of liquid metals on crystals with a gap, this method's works of separation did worse than predicting no change. They are those of ideal, clean faces, and can be many times the measured ones, above all on diamond, SiC and nitrides. Our DFT code often warns that a k-mesh, which is shifted off Γ, lacks the crystal's symmetry. For 107 bulk crystals with that warning, the HSE06 gaps were within 0.1 eV of VASP's. Its effect on the slabs is untested.", "warnings": ["Nothing tests how far the two crystals would react in time, or whether this interface could be grown. Other faces, endings or oxygen contents can give very different values."], "caution": "Some of these results are doubtful; see the notes after them.", "substrate": {"formula": "ZnSe", "space_group": "F-43m", "lattice_lengths_A": [5.645, 5.645, 5.645], "face": "(100)", "cells_in_the_ending": 2, "outer_planes_before_relaxing": "Se, Zn₂ at 1.4 Å, Se₂ at 2.8 Å", "on_the_relaxed_bare_face": "each element's outermost atom lies at a depth of 0.0 Å for Se and 1.7 Å for Zn", "hse06_gap_eV": 2.34, "r2scan_rvv10_gap_without_spin_orbit_coupling_eV": 1.87, "spin_orbit_coupling_included": true, "bare_ionisation_energy_eV": 7.24, "bare_electron_affinity_eV": 4.9}, "film": {"formula": "PdCu3", "space_group": "Pm-3m", "lattice_lengths_A": [3.665, 3.665, 3.665], "face": "(100)", "cells_in_the_ending": 1, "outer_planes_before_relaxing": "Cu₂, PdCu at 1.8 Å", "on_the_relaxed_bare_face": "each element's outermost atom lies at a depth of 0.0 Å for Cu and 1.8 Å for Pd", "note": "The lattice lengths are the unstrained crystal's, and the bare levels the strained film's.", "bare_work_function_eV": 4.75}, "fit": "5 cells of PdCu₃(100) on 4 of ZnSe(100), with [02-1] along [01-1], in 63.7 Å² and 136 atoms; the film is strained by −2.6% and −2.6% in the plane and +3.1% along its normal", "values": {"electron_barrier_eV": 1.41, "hole_barrier_eV": 0.93, "work_of_separation_J_per_m2": 1.7, "shortest_distance_across_A": 2.38, "interface_dipole_eV": -1.55}, "standard_errors": {}, "definitions": {"electron_barrier_eV": "The substrate's conduction edge less the Fermi level.", "hole_barrier_eV": "The Fermi level less the substrate's valence edge.", "work_of_separation_J_per_m2": "The energy to part the interface into two relaxed slabs, with the film still strained.", "shortest_distance_across_A": "The shortest distance between an atom of the substrate and one of the film.", "interface_dipole_eV": "How far joining raises the film's levels against the substrate's, from where a common vacuum level puts them."}, "search": ["the learned potential PET-MAD, with D3's dispersion, relaxed 32 placings of 4 pairs of endings, and has a work of separation of 1.85 J/m² for this one", "ZnSe(100) is made neutral by a partly filled outer plane, and ends, before relaxing and in 2 cells of its face, in Se, Zn₂ at 1.4 Å, Se₂ at 2.8 Å", "PdCu₃ ends, before relaxing and in one cell of its face, in Cu₂, PdCu at 1.8 Å"], "other_endings": ["in the same DFT with ZnSe ending in Zn, Se₂ at 1.4 Å, Zn₂ at 2.8 Å and PdCu₃ ending in PdCu, Cu₂ at 1.8 Å, which ranks 0.05 J/m² behind: electron barrier 0.95 eV, hole barrier 1.39 eV, dipole +0.54 eV and work of separation 1.36 J/m², with a bare ionisation energy of 5.84 eV for ZnSe, a bare work function of 4.98 eV for PdCu₃ and Pd–Zn nearest across (its joined cell's furthest atom, of Zn, moved 0.72 Å; less sure, for a rearranged bare slab)", "in the same DFT with ZnSe ending in Zn, Se₂ at 1.4 Å, Zn₂ at 2.8 Å, which ranks 0.14 J/m² behind: electron barrier 0.82 eV, hole barrier 1.52 eV, dipole +0.43 eV and work of separation 1.26 J/m², with a bare ionisation energy of 5.84 eV for ZnSe and Cu–Zn nearest across (its joined cell's furthest atom, of Zn, moved 0.63 Å; less sure, for a rearranged bare slab)"], "bonding": "shortest distance across 2.38 Å (Cu–Se, the film's atom first); contacts within 1.17 times their covalent radii and 0.7 Å of both atoms' shortest: Cu–Se 12.6 per nm² at 2.38–2.40 Å, Cu–Zn 12.6 per nm² at 2.48–2.60 Å", "structure": {"cell_A": [[0.0, 7.983, 0.0], [-7.983, 0.0, 0.0], [0.0, 0.0, 48.0]], "symbols": "Se Zn Zn Se Se Zn Zn Se Se Zn Zn Se Se Zn Zn Se Se Zn Zn Se Se Zn Zn Se Se Zn Zn Se Se Zn Zn Se Se Zn Zn Se Se Zn Zn Se Se Zn Zn Se Se Zn Zn Se Se Zn Zn Se Se Zn Zn Se Pd Cu Cu Cu Pd Cu Cu Cu Pd Cu Cu Cu Pd Cu Cu Cu Pd Cu Cu Cu Pd Cu Cu Cu Pd Cu Cu Cu Pd Cu Cu Cu Pd Cu Cu Cu Pd Cu Cu Cu Pd Cu Cu Cu Pd Cu Cu Cu Pd Cu Cu Cu Pd Cu Cu Cu Pd Cu Cu Cu Pd Cu Cu Cu Pd Cu Cu Cu Pd Cu Cu Cu Pd Cu Cu Cu Pd Cu Cu Cu", "substrate_atoms": 56, "positions_from_the_learned_potential_A": [[-0.01, 1.99, 7.05], [-3.99, 4.48, 8.78], [-0.0, 3.5, 8.77], [-5.99, 3.99, 10.1], [-2.0, 3.99, 10.09], [-5.97, 2.0, 11.52], [-6.01, 5.99, 11.52], [-0.0, 2.0, 12.93], [-0.0, 5.99, 12.93], [-3.99, 3.99, 14.34], [0.0, 3.99, 14.34], [-5.99, 3.99, 15.75], [-2.0, 3.99, 15.75], [-2.0, 5.99, 17.16], [-2.0, 2.0, 17.16], [0.0, 2.0, 18.57], [0.0, 5.99, 18.57], [-3.99, 3.99, 19.99], [0.0, 3.99, 19.99], [-5.99, 3.99, 21.43], [-2.0, 3.99, 21.35], [-1.98, 5.92, 22.8], [-2.0, 2.06, 22.8], [-7.98, 2.0, 24.18], [-0.0, 6.0, 24.22], [-0.62, 0.05, 25.61], [-7.35, 3.97, 25.6], [-1.99, 3.99, 26.27], [-4.0, 5.98, 7.05], [-0.0, 0.49, 8.78], [-3.99, 7.49, 8.77], [-2.0, 0.0, 10.1], [-5.99, 0.0, 10.09], [-1.97, 5.99, 11.52], [-2.02, 2.0, 11.52], [-3.99, 5.99, 12.93], [-3.99, 2.0, 12.93], [0.0, 0.0, 14.34], [-3.99, 0.0, 14.34], [-2.0, 7.98, 15.75], [-5.99, 0.0, 15.75], [-5.99, 2.0, 17.16], [-5.99, 5.99, 17.16], [-3.99, 5.99, 18.57], [-3.99, 2.0, 18.57], [0.0, 0.0, 19.99], [-3.99, 0.0, 19.99], [-2.0, 7.98, 21.43], [-5.98, 7.98, 21.35], [-5.97, 1.93, 22.8], [-6.0, 6.05, 22.8], [-3.99, 5.97, 24.19], [-3.98, 1.98, 24.22], [-4.62, 4.0, 25.6], [-3.36, 7.92, 25.62], [-5.98, 0.0, 26.25], [-5.18, 2.4, 40.95], [-2.79, 1.6, 40.78], [-3.59, 3.2, 39.04], [-4.38, 0.8, 39.04], [-5.18, 2.4, 37.16], [-2.79, 1.6, 37.16], [-3.58, 3.2, 35.3], [-4.38, 0.8, 35.3], [-5.18, 2.4, 33.41], [-2.78, 1.6, 33.41], [-3.6, 3.21, 31.55], [-4.38, 0.81, 31.54], [-5.19, 2.42, 29.67], [-2.8, 1.6, 29.67], [-3.64, 3.22, 27.83], [-4.35, 0.81, 27.83], [-1.99, 3.99, 40.95], [-7.58, 3.2, 40.78], [-0.39, 4.79, 39.04], [-1.19, 2.4, 39.04], [-1.99, 4.0, 37.16], [-7.58, 3.2, 37.16], [-0.39, 4.8, 35.3], [-1.19, 2.4, 35.3], [-1.99, 4.0, 33.41], [-7.57, 3.2, 33.41], [-0.38, 4.79, 31.55], [-1.2, 2.39, 31.55], [-1.99, 4.0, 29.71], [-7.57, 3.18, 29.65], [-0.34, 4.77, 27.83], [-1.22, 2.33, 27.8], [-3.58, 7.19, 40.95], [-1.19, 6.39, 40.78], [-1.99, 0.0, 39.04], [-2.79, 5.59, 39.04], [-3.58, 7.19, 37.16], [-1.19, 6.39, 37.16], [-1.99, 0.01, 35.3], [-2.78, 5.59, 35.3], [-3.58, 7.19, 33.41], [-1.19, 6.39, 33.41], [-1.99, 0.01, 31.55], [-2.78, 5.6, 31.55], [-3.56, 7.18, 29.66], [-1.17, 6.39, 29.66], [-1.99, 0.0, 27.69], [-2.76, 5.66, 27.79], [-0.39, 0.8, 40.95], [-5.98, 0.0, 40.78], [-6.78, 1.6, 39.04], [-7.58, 7.19, 39.04], [-0.39, 0.8, 37.16], [-5.98, 0.0, 37.16], [-6.78, 1.6, 35.3], [-7.57, 7.19, 35.3], [-0.39, 0.8, 33.41], [-5.98, 0.01, 33.41], [-6.78, 1.61, 31.55], [-7.58, 7.19, 31.54], [-0.42, 0.81, 29.66], [-5.98, 0.0, 29.75], [-6.79, 1.66, 27.79], [-7.61, 7.18, 27.83], [-6.78, 5.59, 40.95], [-4.38, 4.79, 40.78], [-5.18, 6.39, 39.04], [-5.98, 4.0, 39.04], [-6.78, 5.59, 37.16], [-4.38, 4.79, 37.16], [-5.18, 6.39, 35.3], [-5.98, 4.0, 35.3], [-6.78, 5.59, 33.41], [-4.38, 4.8, 33.41], [-5.17, 6.39, 31.55], [-5.99, 3.99, 31.55], [-6.77, 5.57, 29.67], [-4.39, 4.81, 29.65], [-5.17, 6.34, 27.79], [-5.98, 4.0, 27.68]], "relaxed_positions_A": [[-0.01, 1.99, 7.05], [-3.99, 4.48, 8.78], [-0.0, 3.5, 8.77], [-5.99, 3.99, 10.1], [-2.0, 3.99, 10.09], [-5.97, 2.0, 11.52], [-6.01, 5.99, 11.52], [0.0, 2.0, 12.93], [0.0, 5.99, 12.93], [-3.99, 3.99, 14.34], [0.0, 3.99, 14.34], [-5.99, 3.99, 15.75], [-2.0, 3.99, 15.75], [-2.0, 5.99, 17.16], [-2.0, 2.0, 17.16], [0.0, 2.0, 18.57], [0.0, 5.99, 18.57], [-3.99, 3.99, 19.99], [0.0, 3.99, 19.99], [-5.99, 3.99, 21.43], [-2.0, 3.99, 21.35], [-1.99, 5.93, 22.79], [-2.0, 2.06, 22.79], [-7.97, 2.02, 24.19], [-0.01, 6.03, 24.22], [-0.65, 0.09, 25.63], [-7.32, 4.01, 25.58], [-1.99, 3.99, 26.29], [-4.0, 5.98, 7.05], [-0.0, 0.49, 8.78], [-3.99, 7.49, 8.77], [-2.0, 0.0, 10.1], [-5.99, 0.0, 10.09], [-1.97, 5.99, 11.52], [-2.02, 2.0, 11.52], [-3.99, 5.99, 12.93], [-3.99, 2.0, 12.93], [0.0, 0.0, 14.34], [-3.99, 0.0, 14.34], [-2.0, 7.98, 15.75], [-5.99, 0.0, 15.75], [-5.99, 2.0, 17.16], [-5.99, 5.99, 17.16], [-3.99, 5.99, 18.57], [-3.99, 2.0, 18.57], [0.0, 0.0, 19.99], [-3.99, 0.0, 19.99], [-2.0, 7.98, 21.42], [-5.99, 7.98, 21.35], [-5.97, 1.93, 22.8], [-6.0, 6.06, 22.8], [-4.0, 5.96, 24.19], [-3.98, 1.95, 24.22], [-4.65, 3.96, 25.58], [-3.34, 7.89, 25.64], [-5.98, 0.0, 26.29], [-5.18, 2.4, 41.01], [-2.79, 1.6, 40.84], [-3.59, 3.2, 39.1], [-4.39, 0.8, 39.1], [-5.18, 2.4, 37.22], [-2.79, 1.6, 37.22], [-3.59, 3.2, 35.36], [-4.38, 0.8, 35.36], [-5.18, 2.4, 33.47], [-2.79, 1.6, 33.47], [-3.59, 3.2, 31.59], [-4.38, 0.8, 31.59], [-5.18, 2.42, 29.7], [-2.81, 1.6, 29.69], [-3.63, 3.22, 27.85], [-4.35, 0.82, 27.85], [-1.99, 3.99, 41.01], [-7.58, 3.19, 40.84], [-0.4, 4.79, 39.1], [-1.19, 2.4, 39.1], [-1.99, 3.99, 37.22], [-7.58, 3.2, 37.22], [-0.39, 4.79, 35.36], [-1.19, 2.4, 35.36], [-1.99, 4.0, 33.47], [-7.58, 3.2, 33.47], [-0.39, 4.8, 31.59], [-1.19, 2.4, 31.59], [-1.99, 4.0, 29.73], [-7.57, 3.18, 29.68], [-0.35, 4.77, 27.85], [-1.21, 2.34, 27.81], [-3.59, 7.19, 41.01], [-1.19, 6.39, 40.84], [-1.99, 0.0, 39.1], [-2.79, 5.59, 39.1], [-3.59, 7.19, 37.22], [-1.19, 6.39, 37.22], [-1.99, 0.0, 35.36], [-2.79, 5.59, 35.36], [-3.59, 7.19, 33.47], [-1.19, 6.39, 33.47], [-1.99, 0.0, 31.59], [-2.79, 5.59, 31.59], [-3.56, 7.18, 29.69], [-1.17, 6.39, 29.69], [-1.99, 0.0, 27.72], [-2.77, 5.66, 27.81], [-0.39, 0.8, 41.01], [-5.98, 0.0, 40.84], [-6.78, 1.6, 39.1], [-7.58, 7.19, 39.1], [-0.39, 0.8, 37.22], [-5.98, 0.0, 37.22], [-6.78, 1.6, 35.36], [-7.58, 7.19, 35.36], [-0.39, 0.8, 33.47], [-5.98, 0.0, 33.47], [-6.78, 1.61, 31.59], [-7.58, 7.19, 31.59], [-0.42, 0.81, 29.69], [-5.98, 0.0, 29.77], [-6.8, 1.65, 27.82], [-7.62, 7.17, 27.85], [-6.78, 5.59, 41.01], [-4.39, 4.79, 40.84], [-5.19, 6.39, 39.1], [-5.98, 3.99, 39.1], [-6.78, 5.59, 37.22], [-4.38, 4.79, 37.22], [-5.18, 6.39, 35.36], [-5.98, 4.0, 35.36], [-6.78, 5.59, 33.47], [-4.38, 4.79, 33.47], [-5.18, 6.39, 31.59], [-5.98, 4.0, 31.59], [-6.78, 5.57, 29.69], [-4.39, 4.81, 29.68], [-5.16, 6.34, 27.82], [-5.98, 4.0, 27.7]], "largest_force_eV_per_A": 0.011}, "notes_on_the_results": {"warnings": ["ZnSe's bare levels, and so the dipole, are those of its partly filled plane, and may be far from a real surface's. So may the line-up, where the crystals hardly bond."]}, "run_times": ["structure search with the learned potential PET-MAD and D3 (136 atoms): 238 s on 16 vCPUs (AMD EPYC).", "r²SCAN+rVV10 potentials and edges of a bulk crystal in our DFT code (2 atoms): 5 s on 16 vCPUs (Intel Xeon).", "HSE06 band edges of a bulk crystal in our DFT code (2 atoms): 6 s on 16 vCPUs (AMD EPYC).", "r²SCAN+rVV10 relaxation of a slab in our DFT code, 7 runs (56 to 136 atoms): 53 to 619 s each on 16 vCPUs (Intel Xeon).", "r²SCAN+rVV10 single point of a slab in our DFT code, 7 runs (56 to 136 atoms): 89 to 1,067 s each on 16 vCPUs (Intel Xeon)."]}